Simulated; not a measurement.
{"material": "amorphous Si₉₃La₇ oxynitride with 15% N", "family": "silicate, aluminate and oxynitride glasses", "design": {"Al": 0, "Mg": 0, "Sr": 0, "La": 7, "Y": 0, "Sc": 0, "Ta": 0, "Ti": 0, "nitrogen": 15}, "nominal_atomic_percent": {"Si": 32.89, "La": 2.48, "O": 54.94, "N": 9.7}, "method": "One small cell of this glass, which a learned potential quenched from the melt. r²SCAN in the DFT code relaxed the atoms without spin, in a cell whose volume the potential had set, and HSE06 was run on the result. A gap lies between a cell's highest filled and lowest empty levels at Γ, so tail and defect states count. The formation energy is from the elements' crystals and O₂ and N₂ molecules, with no correction. The quench is many orders of magnitude faster than any real melt's, and the glass has no hydrogen or pores, so a deposited film may be denser or lighter. This composition may crystallise, unmix or lose nitrogen when it is really melted.", "check_against_measurements": "None of these values has been checked against measurements.", "atoms_in_the_cell": {"La": 2, "N": 8, "O": 45, "Si": 27}, "shows_crystalline_order": false, "formation_energy_ev_per_atom": -2.587, "r2scan_gap_ev": 3.45, "hse06_gap_ev": 4.358, "relaxation": {"converged": true, "steps": 9, "energy_change_ev": -0.109, "largest_force_left_ev_per_angstrom": 0.027}, "structure_from_the_learned_potential": {"cubic_cell_side_angstrom": 10.517, "positions_angstrom": {"La": [[0.711, 4.073, 3.775], [9.964, 8.743, 6.084]], "N": [[2.579, 5.958, 7.431], [3.811, 0.768, 9.217], [8.228, 1.249, 1.572], [6.842, 9.701, 1.45], [8.592, 7.423, 7.465], [2.214, 7.373, 1.599], [1.562, 9.752, 10.497], [1.504, 1.859, 4.436]], "O": [[3.822, 9.693, 6.801], [6.298, 3.238, 5.117], [0.478, 7.538, 8.606], [7.068, 0.307, 9.499], [8.454, 9.452, 3.458], [4.42, 2.907, 3.283], [4.303, 2.842, 0.613], [10.2, 10.319, 8.12], [1.862, 8.063, 5.781], [2.037, 5.547, 4.797], [3.771, 8.518, 9.257], [3.21, 10.226, 4.281], [1.381, 10.361, 6.12], [9.836, 7.447, 4.264], [0.007, 1.558, 9.614], [5.615, 7.584, 0.304], [1.369, 9.985, 2.669], [8.548, 4.186, 0.933], [3.096, 1.661, 6.738], [1.877, 5.59, 10.009], [6.005, 7.686, 8.071], [4.605, 4.604, 6.587], [8.423, 6.719, 2.146], [6.968, 5.487, 6.624], [8.956, 6.405, 10.104], [3.527, 3.526, 8.723], [4.058, 7.329, 5.278], [6.497, 0.981, 3.715], [5.402, 8.045, 3.004], [2.535, 4.425, 1.861], [4.134, 9.642, 1.056], [6.773, 3.3, 2.493], [9.302, 3.141, 3.217], [0.36, 2.121, 6.943], [5.943, 2.612, 9.127], [0.197, 5.44, 1.521], [6.616, 7.826, 5.49], [4.633, 5.849, 9.114], [8.328, 1.82, 7.844], [2.559, 1.679, 2.101], [5.72, 5.654, 4.319], [9.274, 9.877, 10.461], [10.24, 8.413, 1.745], [5.736, 0.907, 7.262], [10.419, 5.298, 8.195]], "Si": [[1.611, 1.497, 6.055], [1.791, 5.858, 1.114], [9.918, 1.472, 8.081], [1.319, 6.086, 8.566], [7.862, 0.051, 0.363], [2.721, 9.479, 5.648], [8.283, 2.944, 2.002], [0.133, 10.397, 9.787], [3.867, 4.939, 7.997], [2.162, 0.693, 3.369], [5.447, 8.714, 1.48], [5.463, 7.266, 4.436], [9.207, 7.999, 2.901], [2.67, 6.592, 5.799], [7.035, 7.108, 6.943], [4.126, 0.616, 7.495], [5.977, 2.566, 3.668], [9.529, 6.656, 8.603], [4.994, 7.425, 9.319], [3.464, 3.024, 1.961], [6.804, 1.448, 8.381], [4.36, 2.418, 9.587], [5.919, 4.715, 5.65], [3.301, 9.835, 10.145], [9.133, 5.707, 1.048], [1.307, 8.778, 1.528], [7.5, 0.109, 2.741]]}}, "structure_relaxed_by_dft": {"cubic_cell_side_angstrom": 10.517, "positions_angstrom": {"La": [[0.734, 4.007, 3.716], [10.0, 8.709, 6.152]], "N": [[2.557, 5.946, 7.428], [3.854, 0.745, 9.186], [8.181, 1.287, 1.554], [6.825, 9.717, 1.428], [8.562, 7.361, 7.462], [2.235, 7.378, 1.573], [1.569, 9.766, 10.499], [1.452, 1.811, 4.487]], "O": [[3.895, 9.669, 6.787], [6.26, 3.211, 5.132], [0.451, 7.515, 8.55], [7.104, 0.318, 9.469], [8.443, 9.491, 3.435], [4.417, 2.905, 3.27], [4.298, 2.775, 0.611], [10.187, 10.376, 8.159], [1.888, 8.059, 5.791], [1.959, 5.538, 4.821], [3.746, 8.493, 9.248], [3.187, 10.237, 4.308], [1.425, 10.348, 6.222], [9.834, 7.532, 4.292], [0.001, 1.613, 9.668], [5.629, 7.59, 0.262], [1.373, 9.985, 2.667], [8.548, 4.214, 0.93], [3.152, 1.645, 6.71], [1.876, 5.605, 10.0], [5.967, 7.683, 8.03], [4.545, 4.588, 6.561], [8.452, 6.724, 2.192], [6.906, 5.456, 6.633], [8.988, 6.45, 10.138], [3.525, 3.519, 8.724], [4.059, 7.27, 5.257], [6.481, 0.994, 3.701], [5.388, 8.024, 2.978], [2.57, 4.441, 1.839], [4.152, 9.648, 1.024], [6.778, 3.338, 2.509], [9.298, 3.138, 3.214], [0.418, 2.144, 7.006], [5.949, 2.618, 9.123], [0.215, 5.451, 1.528], [6.612, 7.78, 5.458], [4.634, 5.835, 9.093], [8.357, 1.897, 7.866], [2.501, 1.725, 2.147], [5.702, 5.617, 4.295], [9.292, 9.911, 10.497], [10.259, 8.389, 1.734], [5.791, 0.922, 7.24], [10.395, 5.254, 8.242]], "Si": [[1.629, 1.474, 6.101], [1.804, 5.867, 1.108], [9.94, 1.524, 8.128], [1.297, 6.065, 8.56], [7.862, 0.073, 0.353], [2.734, 9.48, 5.675], [8.28, 2.982, 1.995], [0.14, 10.447, 9.819], [3.849, 4.937, 7.989], [2.129, 0.696, 3.399], [5.456, 8.699, 1.45], [5.458, 7.229, 4.404], [9.216, 8.034, 2.906], [2.653, 6.568, 5.78], [7.005, 7.075, 6.924], [4.186, 0.601, 7.464], [5.973, 2.579, 3.658], [9.504, 6.627, 8.612], [4.983, 7.414, 9.293], [3.461, 3.028, 1.951], [6.836, 1.475, 8.378], [4.368, 2.408, 9.572], [5.873, 4.697, 5.64], [3.307, 9.823, 10.125], [9.149, 5.728, 1.072], [1.321, 8.768, 1.538], [7.482, 0.137, 2.717]]}}, "run_times": ["a learned potential's quench at 7 K/ps in LAMMPS, 4 melts to a run, 4 runs (399 to 401 atoms): 4,479 to 5,190 s each on 4 vCPUs (AMD EPYC).", "a learned potential's quench of 6 small cells in LAMMPS (82 atoms): 293 s on 4 vCPUs (AMD EPYC).", "r²SCAN relaxation, 6 runs (82 atoms): 22 to 49 s each on 16 vCPUs (AMD EPYC, Intel Xeon).", "r²SCAN single point, 6 runs (82 atoms): 5 to 18 s each on 16 vCPUs (AMD EPYC, Intel Xeon).", "HSE06 single point, 6 runs (82 atoms): 12 to 20 s each on 16 vCPUs (AMD EPYC, Intel Xeon)."]}